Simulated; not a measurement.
{"formula": "FrTcO4", "space_group": "I4_1/amd", "property": "effective masses", "method": {"name": "r²SCAN without spin–orbit coupling or phonons, as the bare bands' conductivity masses, averaged over each edge's carriers at 300 K", "program": "The DFT code and BoltzTraP2 26.3.1"}, "notes": ["A carrier's mass is the harmonic mean over directions.", "The distance to the next band is the least at one k-point, among the states within 0.1 eV of the edge.", "The remaining notes are on the crystal's structure and ground state.", "Nearly all the compounds of Fr from which the hull is built are copies of like elements' compounds, so a missing competing phase is likelier than usual.", "The gap in r²SCAN is typically 20 to 30% too narrow, by our tests."], "caution": "Some of these results are doubtful; see the notes after them.", "values": {"electron_mass_mₑ": 3.3, "electron_masses_by_direction_mₑ": {"in the ab plane": 2.7, "along c": 6.7}, "electron_density_of_states_mass_mₑ": 3.2, "effective_density_of_conduction_states_at_300_K_per_cm3": 1.4e+20, "conduction_bottom_at": "Γ", "distance_to_the_next_conduction_band_eV": 0.0, "hole_mass_mₑ": 7.5, "hole_masses_by_direction_mₑ": {"in the ab plane": 7.2, "along c": 8.3}, "hole_density_of_states_mass_mₑ": 12, "effective_density_of_valence_states_at_300_K_per_cm3": 1.1e+21, "valence_top_at": "Γ", "distance_to_the_next_valence_band_eV": 0.0}, "structure": {"origin_choice": 2, "cell": {"a": 5.918, "c": 15.098}, "sites": [["Fr", "4a", 0, 0.75, 0.125], ["Tc", "4b", 0, 0.25, 0.375], ["O", "16h", 0, 0.0122, 0.3102]], "relaxed_in": "r²SCAN", "starting_structure": "a guess, made by putting other elements into another crystal's structure, with its cell estimated from like compounds, by learned potentials and a fit to DFT's volumes"}, "ground_state": {"method": "r²SCAN", "program": "dft", "energy_above_hull_meV_per_atom": 0, "magnetic_order": "none"}, "notes_on_the_results": {"notes": ["The remaining notes are on the crystal's structure and ground state.", "The crystal's relaxation began in space group I4_1/a with 12 atoms in the primitive cell, and ended within 0.03 Å of the higher symmetry of space group I4_1/amd."], "on_the_method": {"known_error": "We have no test on bands as narrow as its electrons' and holes', whose masses depend strongly on the functional, and whose real carriers often hop as small polarons."}}, "run_times": {"this_property": ["r²SCAN single point with band energies (12 atoms, 32 k-points, bands at 34 k-points): 28 s on 4 vCPUs (Intel Xeon).", "r²SCAN single point with band energies, 4 runs (12 atoms, 32 k-points): from 14 s (bands at 122 k-points) to 47 s (bands at 320 k-points) on 16 vCPUs (Intel Xeon), summing to 2.0 min.", "BoltzTraP2, band interpolation and Boltzmann transport (12 atoms, 12 bands, 338 irreducible k-points): 9 s on 4 vCPUs (AMD EPYC).", "Together these used 35 vCPU-minutes."]}}